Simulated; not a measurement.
{"formula": "SrHAt", "space_group": "P4/nmm", "property": "orbital make-up of the electronic states", "method": {"name": "r²SCAN+rVV10, with Löwdin's projections of the states", "program": "our DFT code", "known_error": "In our tests on 61 crystals, our DFT code and VASP agreed within 0.05 eV on a centre and 1 point on a share nine times in ten, but another choice of orbitals often changes a share by 10 to 60% of itself, and typically moves a centre by 0.1 eV, or by 0.3 for an early metal's d and 0.7 for a metal's p."}, "notes": ["Our DFT code projects the states on free atoms' orbitals, made orthogonal by Löwdin's method, and our own script averages over energy, so counts and shares are approximate.", "A shell's centre is the mean energy of the middle 80% of its filled states, over all its element's atoms, and its marks are the means around their 10% and 90% points. Its count includes its share of the bonds, so a formally empty shell has one too.", "Energies are from the valence-band top, and states are counted down to −12 eV, or −17 for At 6p. A shell may have gaps between its marks, so its centre is a mean and needn't be a level. Weight in a distant band can pull a mark far out, and the centre too.", "The shares of the highest filled and the lowest empty state are means over any states that are degenerate with them. Those within 0.3 eV can differ, since a flatter band nearby can outweigh that state.", "The rest of the states lies in shells that aren't named, such as most elements' outer s, or in no orbital, as between the atoms. At the lowest empty state it is so large that the named shells are a poor description. Most metals' empty p shells aren't projected on, so their neighbours' counts and shares take in part of that weight.", "The empty d shell of Sr is projected on for the shares, and not for the counts.", "The d shell of Sr is wide enough to take in part of the neighbours' states, so its weight in the filled states can be too high.", "These states are calculated without spin–orbit coupling, which would split At 6p.", "The remaining notes are on the crystal's structure and ground state.", "Nearly all the compounds of At from which the hull is built are copies of like elements' compounds, so a missing competing phase is likelier than usual.", "Spin–orbit coupling, left out unless a result names it, is strong in At. In our r²SCAN tests it raised four astatides' formation energies by 0.2 eV per At atom, lowered KAtF₄'s by as much, and narrowed the astatides' gaps by up to 0.9 eV.", "The gap in r²SCAN+rVV10 is typically 20 to 30% too narrow, by our tests.", "With spin–orbit coupling a gap in r²SCAN+rVV10 is usually too narrow, so it needn't be nearer the real one than the gap without."], "structure": {"origin_choice": 2, "cell": {"a": 4.338, "c": 8.863}, "sites": [["Sr", "2c", 0.25, 0.25, 0.1434], ["H", "2a", 0.75, 0.25, 0], ["At", "2c", 0.25, 0.25, 0.6717]], "relaxed_in": "r²SCAN+rVV10", "starting_structure": "a guess, made by putting other elements into another crystal's structure, with its cell estimated from like compounds, by learned potentials and a fit to DFT's volumes"}, "values": {"filled_shells": {"H 1s": {"electrons_per_atom": 1.7, "centre_eV": -1.88, "lower_mark_eV": -3.3, "upper_mark_eV": -0.9}, "At 6p": {"electrons_per_atom": 5.7, "centre_eV": -1.6, "lower_mark_eV": -2.8, "upper_mark_eV": -0.7}}, "shares_within_0.3_eV_of_the_valence_band_top_percent": {"At 6p": 77, "H 1s": 18, "Sr 4d": 3, "the rest": 2}, "shares_within_0.3_eV_of_the_conduction_band_bottom_percent": {"Sr 4d": 56, "At 6p": 7, "H 1s": 1, "the rest": 37}, "shares_of_the_highest_filled_state_percent": {"At 6p": 75, "H 1s": 23, "the rest": 2}, "shares_of_the_lowest_empty_state_percent": {"Sr 4d": 53, "At 6p": 6, "the rest": 42}}, "ground_state": {"method": "r²SCAN+rVV10", "program": "our DFT code", "energy_above_hull_meV_per_atom": 0, "magnetic_order": "none"}, "run_times": {"this_property": ["Our DFT code, r²SCAN+rVV10 single point with density of states, 2 runs (6 atoms, 108 k-points, 1,183-point k-mesh for the density of states): 12 s each on 16 vCPUs (Intel Xeon).", "Of these, the runs added for the analysis of the shells (methods run: r²SCAN+rVV10) used 3.2 vCPU-minutes.", "Of these, the runs added for the analysis of the band edges (methods run: r²SCAN+rVV10) used 3.2 vCPU-minutes.", "A calculation may also rest on runs that weren't added for it."]}}